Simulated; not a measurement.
{"series": "Adsorption of the hydrides of Ge, As, Se and Br on a free sheet of graphene", "what_changes": "the element", "about": "These values are gathered from the members' own records, and the series may have further members that aren't given here. A pair of members is compared in the methods that have both. The methods disagree on it if two put it in opposite orders, each by more than any stated margin, and it's otherwise too close to tell if one is within that margin. Signs are counted likewise. A percentage is null where the mean size is within the margin. Agreement between methods doesn't show that they're right.", "quantities": [{"quantity": "adsorption energy, in eV", "methods_and_checks": ["Plane-wave PAW DFT, with one adsorbate in a periodic slab's cell. A learned potential proposed the poses, r²SCAN+rVV10 relaxed the best, and the other functionals took its lowest structure, which they relaxed again on metals and left as it was elsewhere, so another form may be lower in them. Each value is for the lowest structure found in which the adsorbate stays whole, counted from the clean slab and the free adsorbate, and is negative for binding. A member that reacted in every start, or in effect in its lowest structure, is missing. Reactions weren't searched for and no barrier was calculated, so a member with no remark on a lower product may be only metastable too. Members can also differ in their cell, as each one's coverage shows, and unlike surfaces in their slab's thickness and in how fully they're ended."], "members": [{"member": "GeH4", "note": "0.8 per nm²; no bond to the surface; its class is unchecked against measurements", "r²SCAN+rVV10": -0.21, "rev-vdW-DF2": -0.21, "RPBE-D3": -0.2}, {"member": "AsH3", "note": "0.8 per nm²; no bond to the surface; its class is unchecked against measurements", "r²SCAN+rVV10": -0.2, "rev-vdW-DF2": -0.2, "RPBE-D3": -0.21}, {"member": "HBr", "note": "0.8 per nm²; no bond to the surface; its class is unchecked against measurements", "r²SCAN+rVV10": -0.17, "rev-vdW-DF2": -0.17, "RPBE-D3": -0.19}], "agreement": {"margin": 0.05, "all methods": {"on_each_member's_sign": {"agree": 3, "disagree": 0}, "on_each_pair's_order": {"agree": 0, "disagree": 0, "too_close_to_tell": 3}}, "rev-vdW-DF2 against r²SCAN+rVV10": {"on_each_member's_sign": {"agree": 3, "disagree": 0}, "on_each_pair's_order": {"agree": 0, "disagree": 0, "too_close_to_tell": 3}, "mean_difference": 0.0, "mean_absolute_difference_as_percent_of_the_mean_size": 0.0, "mean_absolute_difference_in_changes_between_members_as_percent_of_their_mean_size": null}, "RPBE-D3 against r²SCAN+rVV10": {"on_each_member's_sign": {"agree": 3, "disagree": 0}, "on_each_pair's_order": {"agree": 0, "disagree": 0, "too_close_to_tell": 3}, "mean_difference": -0.00667, "mean_absolute_difference_as_percent_of_the_mean_size": 6.9, "mean_absolute_difference_in_changes_between_members_as_percent_of_their_mean_size": null}}}]}